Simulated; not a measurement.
{"material": "amorphous Si₃₆Al₃₁La₂₅Ta₈ oxynitride with 18% N", "family": "silicate, aluminate and oxynitride glasses", "design": {"Al": 31, "Mg": 0, "Sr": 0, "La": 25, "Y": 0, "Sc": 0, "Ta": 8, "Ti": 0, "nitrogen": 18}, "nominal_atomic_percent": {"Si": 13.77, "Al": 11.86, "La": 9.56, "Ta": 3.06, "O": 50.64, "N": 11.12}, "method": "One small cell of this glass, which a learned potential quenched from the melt. r²SCAN in the DFT code relaxed the atoms without spin, in a cell whose volume the potential had set, and HSE06 was run on the result. A gap lies between a cell's highest filled and lowest empty levels at Γ, so tail and defect states count. The formation energy is from the elements' crystals and O₂ and N₂ molecules, with no correction. The quench is many orders of magnitude faster than any real melt's, and the glass has no hydrogen or pores, so a deposited film may be denser or lighter. This composition may crystallise, unmix or lose nitrogen when it is really melted.", "check_against_measurements": "None of these values has been checked against measurements.", "atoms_in_the_cell": {"Al": 9, "La": 7, "N": 9, "O": 40, "Si": 11, "Ta": 3}, "shows_crystalline_order": false, "formation_energy_ev_per_atom": -2.815, "r2scan_gap_ev": 3.365, "hse06_gap_ev": 4.351, "relaxation": {"converged": true, "steps": 16, "energy_change_ev": -0.254, "largest_force_left_ev_per_angstrom": 0.037}, "structure_from_the_learned_potential": {"cubic_cell_side_angstrom": 10.249, "positions_angstrom": {"Al": [[2.942, 0.827, 4.253], [3.049, 3.678, 4.616], [7.586, 4.888, 3.009], [2.625, 2.456, 7.229], [5.178, 2.691, 2.479], [5.069, 10.181, 1.909], [1.721, 0.091, 1.912], [7.278, 3.002, 4.966], [9.474, 7.607, 8.497]], "La": [[5.506, 4.013, 7.848], [0.171, 3.02, 2.062], [6.012, 6.945, 0.682], [8.135, 0.698, 9.525], [10.131, 0.574, 5.523], [4.348, 7.392, 4.321], [1.503, 5.349, 9.427]], "N": [[6.692, 6.371, 3.691], [5.531, 6.366, 6.663], [8.241, 8.032, 1.612], [8.763, 7.52, 4.801], [0.895, 6.082, 5.211], [5.685, 10.239, 7.957], [8.85, 1.439, 1.49], [9.468, 4.106, 9.23], [3.139, 7.486, 6.483]], "O": [[6.835, 5.389, 9.435], [3.702, 5.558, 8.493], [5.717, 8.755, 2.825], [1.921, 1.5, 0.761], [0.791, 7.157, 7.761], [1.241, 0.827, 3.479], [7.056, 2.892, 9.449], [3.63, 3.549, 6.265], [9.423, 1.738, 7.597], [8.336, 6.72, 7.484], [9.72, 3.936, 6.3], [4.168, 10.124, 5.172], [4.644, 7.875, 8.855], [3.805, 2.345, 3.693], [10.071, 7.06, 10.164], [5.691, 9.442, 0.336], [8.07, 4.542, 1.329], [1.309, 3.364, 7.947], [2.109, 1.309, 5.962], [0.62, 9.226, 1.205], [3.364, 10.008, 2.606], [0.343, 7.218, 2.717], [4.536, 1.563, 1.041], [8.595, 2.123, 4.126], [6.478, 8.562, 5.45], [3.924, 6.676, 1.714], [7.193, 4.449, 5.96], [3.416, 10.153, 9.584], [0.957, 8.501, 5.227], [3.529, 2.356, 8.819], [1.266, 3.555, 4.374], [9.061, 9.264, 8.489], [4.708, 4.163, 1.58], [9.235, 4.679, 3.789], [2.074, 4.672, 1.372], [6.488, 3.548, 3.477], [3.459, 5.12, 3.707], [8.286, 10.013, 3.762], [6.3, 1.145, 2.662], [6.511, 1.687, 5.826]], "Si": [[7.99, 1.124, 2.869], [3.332, 1.446, 10.168], [7.907, 4.227, 9.942], [9.916, 3.271, 7.814], [9.921, 7.922, 1.332], [0.139, 4.585, 4.97], [4.21, 6.848, 7.592], [1.523, 7.277, 6.318], [4.84, 9.475, 9.168], [3.496, 5.14, 2.046], [0.085, 7.32, 4.325]], "Ta": [[7.533, 8.19, 3.38], [5.782, 10.215, 6.094], [7.297, 6.427, 5.944]]}}, "structure_relaxed_by_dft": {"cubic_cell_side_angstrom": 10.249, "positions_angstrom": {"Al": [[2.861, 0.8, 4.315], [3.051, 3.667, 4.638], [7.57, 4.905, 3.037], [2.562, 2.421, 7.25], [5.161, 2.664, 2.495], [5.079, 10.149, 1.916], [1.751, 0.063, 1.912], [7.277, 2.972, 4.973], [9.553, 7.739, 8.311]], "La": [[5.489, 3.951, 7.863], [0.224, 2.882, 2.209], [6.029, 6.888, 0.712], [8.157, 0.766, 9.499], [9.965, 0.342, 5.808], [4.364, 7.375, 4.228], [1.452, 5.395, 9.483]], "N": [[6.669, 6.359, 3.764], [5.567, 6.3, 6.758], [8.276, 8.017, 1.637], [8.834, 7.549, 4.75], [0.959, 6.11, 5.102], [5.661, 10.218, 7.955], [8.798, 1.447, 1.485], [9.442, 4.187, 9.269], [3.209, 7.451, 6.447]], "O": [[6.786, 5.374, 9.4], [3.659, 5.535, 8.505], [5.744, 8.729, 2.808], [1.942, 1.487, 0.774], [0.838, 7.122, 7.667], [1.239, 0.817, 3.451], [7.08, 2.883, 9.49], [3.6, 3.478, 6.288], [9.306, 1.892, 7.585], [8.313, 6.835, 7.44], [9.764, 4.164, 6.383], [4.143, 10.108, 5.183], [4.631, 7.842, 8.885], [3.755, 2.312, 3.709], [10.052, 7.227, 10.047], [5.723, 9.426, 0.322], [7.949, 4.658, 1.325], [1.282, 3.361, 8.003], [2.002, 1.238, 6.03], [0.565, 9.331, 1.127], [3.37, 9.942, 2.601], [0.447, 7.294, 2.628], [4.556, 1.53, 1.029], [8.6, 2.12, 4.136], [6.501, 8.563, 5.512], [3.928, 6.635, 1.731], [7.22, 4.399, 6.01], [3.413, 10.106, 9.62], [1.058, 8.508, 5.165], [3.51, 2.311, 8.818], [1.265, 3.549, 4.436], [9.296, 9.438, 7.999], [4.697, 4.13, 1.583], [9.236, 4.686, 3.805], [2.058, 4.655, 1.4], [6.478, 3.546, 3.497], [3.475, 5.093, 3.718], [8.234, 10.022, 3.782], [6.274, 1.136, 2.7], [6.537, 1.657, 5.847]], "Si": [[7.973, 1.13, 2.894], [3.338, 1.414, 10.172], [7.873, 4.26, 9.959], [9.895, 3.385, 7.838], [9.941, 7.985, 1.278], [0.156, 4.623, 4.978], [4.202, 6.811, 7.621], [1.594, 7.264, 6.239], [4.838, 9.442, 9.179], [3.49, 5.102, 2.059], [0.148, 7.353, 4.241]], "Ta": [[7.582, 8.184, 3.393], [5.761, 10.203, 6.091], [7.259, 6.377, 5.954]]}}, "run_times": ["a learned potential's quench at 7 K/ps in LAMMPS, 4 melts to a run, 4 runs (398 to 402 atoms): 3,553 to 3,667 s each on 4 vCPUs (AMD EPYC).", "a learned potential's quench of 6 small cells in LAMMPS (79 atoms): 178 s on 4 vCPUs (AMD EPYC).", "r²SCAN relaxation, 6 runs (78 to 79 atoms): 45 to 236 s each on 16 vCPUs (Intel Xeon).", "r²SCAN single point, 6 runs (78 to 79 atoms): 8 to 18 s each on 16 vCPUs (Intel Xeon).", "HSE06 single point, 6 runs (78 to 79 atoms): 18 to 43 s each on 16 vCPUs (Intel Xeon)."]}